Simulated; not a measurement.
{"subject": "Diffusion of N along the coincidence interface of Mo(110) with N-terminated TiN(111)", "series": ["Solutes and the host's own atoms diffusing along the coincidence interface of Mo(110) with N-terminated TiN(111), in which the moving element changes", "Diffusion of N along interfaces of Mo (bcc), in which the liner or cap changes"], "method": "Plane-wave PAW r²SCAN, at a cutoff of 510 eV, with no spin–orbit coupling, zero-point energy, tunnelling or entropy. The periodic cell has 174 sites and one defect, 7.7 Å from its images. Its size is fixed, as are the atoms at its second interface, 12.5 Å away through the Mo and 8.9 Å on the other side. The perfect crystal's cell has 128 sites, and meshes that are about as dense. A learned potential proposed the defect's forms and the hops between them, some of several atoms at once, from 4.5 Å into the Mo, where heights are negative, to 1.0 Å beyond the interface. The guest wasn't tried on the sites of the TiN or inside that, where it may lie lower. An optimiser of ours then relaxed on r²SCAN's forces the forms that might be lowest, and the forms and saddles of the lowest routes, aiming at 0.03 eV/Å, on 4 k-points and with a Gaussian smearing of 0.25 eV. Those runs had no spin. Hops in which atoms pass from site to site in a ring round the cell were left out. Each relaxed hop was traced from end to end, in steps that move no atom by more than about 1 Å, so a short one may have no points but its ends and its top. No frequencies were calculated. Each energy is a single point on 27 k-points, with a search for lower electronic states, extrapolated from a smearing of 0.15 eV. There the program solves a few k-points and interpolates to the rest, and the search's trials take a coarser mesh. The other methods are such single points on r²SCAN's deciding structures, on 27 k-points, scaled to their own volume of Mo: PBEsol (480 eV, lengths × 0.9932) and RPBE (480 eV, lengths × 1.008). Lengths, charges and moments are r²SCAN's. A route is a chain of hops that carries N on without end, at least partly along the named direction, and its migration barrier is its highest point over that defect's lowest form. Each activation energy counts from the lowest state in its own cell, so where the interface binds the mover it can have a higher one than the crystal and still carry more. An activation energy adds the cost of forming that defect from the lowest state of N in the same cell, with the host's atoms taken from or given to the perfect crystal. N was made to travel only as an interstitial.", "known_errors": "In random cases without a gap, a second search, twice as hard and on another potential, changed the easiest direction's value by 0.03 eV on average (2% of the mean value), and by over 0.1 eV in 4 of 32, and the other direction's by 0.02 eV on average (1% of the mean value), and by over 0.1 eV in 3 of 32. In tests, mostly of metals' grain boundaries, a new search in a cell of about twice the area changed the easiest direction's value by 0.15 eV on average (8% of the mean value), and by over 0.1 eV in 7 of 12, and the other direction's by 0.13 eV on average (6% of the mean value), and by over 0.1 eV in 3 of 11. One ordered boundary or interface at 0 K isn't a real one, which is more disordered and has many routes.", "lab_check": "This sort missed its lab check, of activation energies along wires' interfaces. Differences between liners or caps were off by 0.39 eV, or 128% of their measured size. Real liners and caps are often amorphous, and ours are crystals.", "clean_interface": {"method": "r²SCAN", "surface_cells_of_wire_and_partner": [14, 13], "angle_between_their_shortest_lattice_vectors_deg": 0.8, "wire_strain_percent": 0, "partner_principal_strains_percent": [0.2, -2.7], "wire_thickness_A": 12.5, "partner_thickness_A": 8.9, "wire_atoms_in_a_full_layer": 14, "wire_atoms_added_at_the_interface": -1, "wires_outer_layers": [{"atoms": 13, "spacing_from_the_partners_first_layer_A": 1.27}], "pairs_across_the_interface": {"Mo-N": {"shortest_A": 2.07, "within_2.7_A": {"pairs_per_nm2": 39.7, "mean_A": 2.13}}, "Mo-Ti": {"shortest_A": 2.92, "within_3.77_A": {"pairs_per_nm2": 39.7, "mean_A": 3.05}}}, "work_of_parting_one_layer_within_the_wire_J_m2": 5.84, "found_by": "learned potentials' searches over translations and the number of the wire's atoms, with the lowest forms relaxed in r²SCAN. The orientation and termination were chosen, and the interface was kept sharp."}, "in_the_perfect_crystal": [{"defect": "N on a site", "searched": {"PET-MAD": {"starts": 5, "forms": 1}, "r²SCAN": {"forms": 1}}, "forms": [{"form": "A", "N": {"neighbours_A": {"Mo": [2.03, 2.12, 2.12, 2.12, 2.12]}, "next_atom_beyond_those_A": 3.45, "Voronoi_volume_A3": 12.8, "from_the_nearest_Mo_site_A": 1.37, "Bader_charge_e": -1.41}, "over_the_lowest_form_eV": {"r²SCAN": 0.0}}], "lowest_form_over_the_lowest_state_of_N_here_eV": {"r²SCAN": 1.05, "PBEsol": 0.96, "RPBE": 0.87}}, {"defect": "N as an interstitial", "searched": {"PET-MAD": {"starts": 18, "forms": 1, "paths": 10}, "r²SCAN": {"forms": 1, "paths": 1}}, "forms": [{"form": "A", "N": {"neighbours_A": {"Mo": [1.93, 1.93, 2.19, 2.19, 2.19, 2.19]}, "next_atom_beyond_those_A": 3.54, "Voronoi_volume_A3": 9.2, "Bader_charge_e": -1.54}, "over_the_lowest_form_eV": {"r²SCAN": 0.0}}], "lowest_form_over_the_lowest_state_of_N_here_eV": {"r²SCAN": 0.0, "PBEsol": 0.0, "RPBE": 0.0}, "main_hops": [{"hop": 1, "between_forms": ["A", "A"], "atoms_that_move_A": [["N", 1.57]], "N_at_the_top": {"neighbours_A": {"Mo": [1.95, 1.95, 1.95, 1.95]}, "next_atom_beyond_those_A": 2.87, "Voronoi_volume_A3": 10.0, "Bader_charge_e": -1.44}, "top_over_its_two_ends_eV": {"r²SCAN": [0.79, 0.79]}, "top_over_the_lowest_form_eV": {"r²SCAN": 0.79}}], "lowest_route_in_any_direction": {"hops_in_a_repeat": 2, "repeat_A": 3.15, "highest_hop": 1, "migration_barrier_eV": {"r²SCAN": 0.79, "PBEsol": 0.79, "RPBE": 0.68}}}], "at_the_interface": [{"defect": "N on a site", "searched": {"PET-MAD": {"starts": 43, "forms": 27}, "r²SCAN": {"forms": 2}}, "forms": [{"form": "A", "N": {"height_A": -1.62, "neighbours_A": {"Mo": [2.08, 2.08, 2.11, 2.12, 2.16]}, "next_atom_beyond_those_A": 2.83, "Voronoi_volume_A3": 11.5, "from_the_nearest_Mo_site_A": 1.63, "Bader_charge_e": -1.42}, "over_the_lowest_form_eV": {"r²SCAN": 0.0}}], "lowest_form_over_the_lowest_state_of_N_here_eV": {"r²SCAN": 0.96, "PBEsol": 1.28, "RPBE": 0.77}}, {"defect": "N as an interstitial", "searched": {"PET-MAD": {"starts": 224, "forms": 113, "paths": 734}, "r²SCAN": {"forms": 27, "paths": 23, "further_tops_looked_at": 27}}, "forms": [{"form": "A", "N": {"height_A": -1.71, "neighbours_A": {"Mo": [2.04, 2.07, 2.1, 2.11, 2.14, 2.18]}, "next_atom_beyond_those_A": 2.81, "Voronoi_volume_A3": 9.3, "Bader_charge_e": -1.54}, "over_the_lowest_form_eV": {"r²SCAN": 0.0}}, {"form": "B", "N": {"height_A": -1.71, "neighbours_A": {"Mo": [2.03, 2.09, 2.09, 2.11, 2.13, 2.19]}, "next_atom_beyond_those_A": 2.82, "Voronoi_volume_A3": 9.3, "Bader_charge_e": -1.54}, "over_the_lowest_form_eV": {"r²SCAN": 0.05}}, {"form": "C", "N": {"height_A": -1.72, "neighbours_A": {"Mo": [2.05, 2.06, 2.08, 2.14, 2.16, 2.17]}, "next_atom_beyond_those_A": 2.8, "Voronoi_volume_A3": 9.3, "Bader_charge_e": -1.54}, "over_the_lowest_form_eV": {"r²SCAN": 0.06}}, {"form": "D", "N": {"height_A": -1.72, "neighbours_A": {"Mo": [2.0, 2.05, 2.12, 2.13, 2.15, 2.2]}, "next_atom_beyond_those_A": 2.83, "Voronoi_volume_A3": 9.3, "Bader_charge_e": -1.54}, "over_the_lowest_form_eV": {"r²SCAN": 0.48}}, {"form": "E", "N": {"height_A": -1.76, "neighbours_A": {"Mo": [2.0, 2.03, 2.05, 2.08, 2.09, 2.47], "N": [2.51]}, "next_atom_beyond_those_A": 3.35, "Voronoi_volume_A3": 9.3, "Bader_charge_e": -1.5}, "over_the_lowest_form_eV": {"r²SCAN": 0.75}}, {"form": "F", "N": {"height_A": -4.01, "neighbours_A": {"Mo": [1.95, 1.95, 2.13, 2.14, 2.18, 2.23]}, "next_atom_beyond_those_A": 3.45, "Voronoi_volume_A3": 9.2, "Bader_charge_e": -1.55}, "over_the_lowest_form_eV": {"r²SCAN": 1.18}}, {"form": "G", "N": {"height_A": -4.0, "neighbours_A": {"Mo": [1.96, 1.98, 2.11, 2.15, 2.18, 2.19]}, "next_atom_beyond_those_A": 3.46, "Voronoi_volume_A3": 9.2, "Bader_charge_e": -1.55}, "over_the_lowest_form_eV": {"r²SCAN": 1.2}}, {"form": "H", "N": {"height_A": -1.73, "neighbours_A": {"Mo": [1.96, 2.02, 2.12, 2.19, 2.19, 2.22]}, "next_atom_beyond_those_A": 2.79, "Voronoi_volume_A3": 9.4, "Bader_charge_e": -1.54}, "over_the_lowest_form_eV": {"r²SCAN": 1.22}}, {"form": "I", "N": {"height_A": -1.77, "neighbours_A": {"Mo": [1.95, 1.96, 2.11, 2.19, 2.21, 2.26]}, "next_atom_beyond_those_A": 2.54, "Voronoi_volume_A3": 9.3, "Bader_charge_e": -1.51}, "over_the_lowest_form_eV": {"r²SCAN": 1.45}}, {"form": "J", "N": {"height_A": -1.26, "neighbours_A": {"Mo": [1.88, 1.97, 1.98, 1.99]}, "next_atom_beyond_those_A": 2.51, "Voronoi_volume_A3": 10.2, "Bader_charge_e": -1.38}, "over_the_lowest_form_eV": {"r²SCAN": 1.77}}, {"form": "K", "N": {"height_A": -1.74, "neighbours_A": {"Mo": [1.9, 1.91]}, "next_atom_beyond_those_A": 2.15, "Voronoi_volume_A3": 9.6, "Bader_charge_e": -1.48}, "over_the_lowest_form_eV": {"r²SCAN": 2.0}}], "lowest_form_over_the_lowest_state_of_N_here_eV": {"r²SCAN": 0.0, "PBEsol": 0.0, "RPBE": 0.0}, "main_hops": [{"hop": 1, "between_forms": ["I", "H"], "atoms_that_move_A": [["N", 1.45]], "N_at_the_top": {"height_A": -1.73, "neighbours_A": {"Mo": [1.95, 1.96, 2.0, 2.04]}, "next_atom_beyond_those_A": 2.59, "Voronoi_volume_A3": 10.2, "Bader_charge_e": -1.45}, "top_over_its_two_ends_eV": {"r²SCAN": [0.71, 0.94]}, "top_over_the_lowest_form_eV": {"r²SCAN": 2.16}}, {"hop": 2, "between_forms": ["E", "J"], "atoms_that_move_A": [["N", 1.81]], "N_at_the_top": {"height_A": -1.71, "neighbours_A": {"Mo": [1.92, 1.98, 2.14, 2.2, 2.25, 2.38]}, "next_atom_beyond_those_A": 2.74, "Voronoi_volume_A3": 9.7, "Bader_charge_e": -1.52}, "top_over_its_two_ends_eV": {"r²SCAN": [1.45, 0.44]}, "top_over_the_lowest_form_eV": {"r²SCAN": 2.2}}, {"hop": 3, "between_forms": ["G", "F"], "atoms_that_move_A": [["N", 1.58]], "N_at_the_top": {"height_A": -4.02, "neighbours_A": {"Mo": [1.96, 1.97, 1.97, 1.98]}, "next_atom_beyond_those_A": 2.8, "Voronoi_volume_A3": 10.1, "Bader_charge_e": -1.44}, "top_over_its_two_ends_eV": {"r²SCAN": [1.01, 1.03]}, "top_over_the_lowest_form_eV": {"r²SCAN": 2.21}}, {"hop": 4, "between_forms": ["D", "K"], "atoms_that_move_A": [["N", 1.47]], "N_at_the_top": {"height_A": -1.83, "neighbours_A": {"Mo": [1.9, 1.9, 2.0, 2.13]}, "next_atom_beyond_those_A": 2.63, "Voronoi_volume_A3": 10.2, "Bader_charge_e": -1.44}, "top_over_its_two_ends_eV": {"r²SCAN": [1.75, 0.24]}, "top_over_the_lowest_form_eV": {"r²SCAN": 2.24}}], "lowest_route_along_[-111]": {"hops_in_a_repeat": 16, "repeat_A": {"[-111]": 5.46, "[1-12]": 15.44}, "highest_hop": 4, "migration_barrier_eV": {"r²SCAN": 2.24, "PBEsol": 2.12, "RPBE": 1.94}}, "lowest_route_along_[1-12]": {"hops_in_a_repeat": 16, "repeat_A": {"[-111]": 5.46, "[1-12]": 15.44}, "highest_hop": 4, "migration_barrier_eV": {"r²SCAN": 2.24, "PBEsol": 2.12, "RPBE": 1.94}}}], "result": {"in the perfect crystal": {"carried_in_r²SCAN_by": "N as an interstitial", "activation_energy_eV": {"r²SCAN": 0.79, "PBEsol": 0.79, "RPBE": 0.68}}, "along [-111]": {"carried_in_r²SCAN_by": "N as an interstitial", "activation_energy_eV": {"r²SCAN": 2.24, "PBEsol": 2.12, "RPBE": 1.94}}, "along [1-12]": {"carried_in_r²SCAN_by": "N as an interstitial", "activation_energy_eV": {"r²SCAN": 2.24, "PBEsol": 2.12, "RPBE": 1.94}}, "segregation_energy_eV_negative_if_bound": {"r²SCAN": -1.87, "PBEsol": -1.69, "RPBE": -1.6}, "easiest_top_over_the_lowest_state_in_the_perfect_crystal_eV": {"r²SCAN": 0.36, "PBEsol": 0.43, "RPBE": 0.34}, "easiest_direction_less_the_perfect_crystal_eV": {"r²SCAN": 1.44, "PBEsol": 1.33, "RPBE": 1.26}, "agreement": "The methods agree on the sign. In r²SCAN, PBEsol and RPBE the activation energy is higher along the interface. They span 0.18 eV, or 12% of the largest.", "with_the_segregation_energy_counted": {"about": "That difference plus the segregation energy is the change in the activation energy of the flux of N, while it's dilute and in equilibrium with the perfect crystal. A strongly bound one soon fills its sites, and then gains less.", "easiest_direction_less_the_perfect_crystal_eV": {"r²SCAN": -0.43, "PBEsol": -0.37, "RPBE": -0.34}, "agreement": "The methods agree on the sign. In r²SCAN, PBEsol and RPBE that flux has a lower activation energy along the interface. They span 0.09 eV, or 21% of the largest."}, "log10_rates": {"about": "The common logarithm of (kT/h) exp(−E/kT), per second, with that activation energy as E. The prefactor is assumed, and entropies and correlation are left out, so it may be off by a few powers of ten.", "at_100_C": {"easiest direction": {"r²SCAN": -17.4, "PBEsol": -15.7, "RPBE": -13.3, "spread": 4.1}, "perfect crystal": {"r²SCAN": 2.2, "PBEsol": 2.2, "RPBE": 3.7, "spread": 1.5}}, "at_400_C": {"easiest direction": {"r²SCAN": -3.6, "PBEsol": -2.7, "RPBE": -1.4, "spread": 2.2}, "perfect crystal": {"r²SCAN": 7.2, "PBEsol": 7.2, "RPBE": 8.1, "spread": 0.9}}}}, "structures": {"of": "N as an interstitial, at the interface, relaxed in r²SCAN", "cell_A": [[7.2762, 2.5725, 0.0], [-1.819, 12.8626, 0.0], [-0.2757, -3.5504, 21.373]], "interface_at_z_A": 10.69, "symbols": "Mo Mo Mo Mo Mo Mo Mo Mo Mo Mo Mo Mo Mo Mo Ti Ti Ti Ti Ti Ti Ti Ti Ti Ti Ti Ti Ti N N N N N N N N N N N N N Mo Mo Mo Mo Mo Mo Mo Mo Mo Mo Mo Mo Mo Mo Mo Mo Mo Mo Mo Mo Mo Mo Mo Mo Mo Mo Mo Mo Mo Mo Mo Mo Mo Mo Mo Mo Mo Mo Mo Mo Mo Mo Mo Mo Mo Mo Mo Mo Mo Mo Mo Mo Mo Mo Mo Mo Mo Mo Mo Mo Mo Mo Mo Mo Mo Mo Mo Mo Mo N N N N N N N N N N N N N Ti Ti Ti Ti Ti Ti Ti Ti Ti Ti Ti Ti Ti N N N N N N N N N N N N N Ti Ti Ti Ti Ti Ti Ti Ti Ti Ti Ti Ti Ti N N N N N N N N N N N N N N", "lowest_form_A": [[0.17, -1.53, 20.12], [2.06, 1.15, 20.24], [1.33, 3.85, 20.05], [0.17, 6.25, 20.3], [-0.51, 8.81, 20.2], [4.74, 1.13, 20.18], [4.04, 3.88, 20.07], [2.88, 6.5, 20.07], [2.16, 9.01, 20.38], [2.93, -1.48, 20.13], [-0.61, 1.15, 20.23], [5.77, 6.43, 20.09], [4.79, 8.9, 20.29], [3.94, 11.4, 20.16], [2.83, 3.33, 17.45], [4.36, 0.82, 17.39], [-0.11, 3.31, 17.48], [1.45, 0.79, 17.41], [2.94, -1.74, 17.41], [2.66, 8.5, 17.61], [5.78, 3.34, 17.44], [0.02, -1.74, 17.38], [-0.28, 8.52, 17.5], [1.27, 5.95, 17.57], [4.05, 11.1, 17.44], [5.62, 8.5, 17.55], [4.22, 5.9, 17.51], [1.36, 2.38, 18.62], [2.94, -0.0, 18.64], [5.66, 4.89, 18.73], [-0.02, -0.08, 18.58], [1.49, -2.5, 18.74], [1.12, 7.73, 18.94], [4.29, 2.44, 18.58], [5.9, 0.07, 18.74], [5.4, 10.4, 18.83], [-0.1, 4.89, 18.77], [2.53, 10.4, 18.79], [4.31, 7.5, 18.8], [2.76, 4.92, 18.72], [6.9, 3.46, 1.04], [1.47, 3.45, 1.01], [0.53, 6.07, 1.0], [-0.38, 8.61, 1.1], [-1.29, 11.2, 1.11], [4.18, 3.46, 1.03], [3.26, 6.07, 0.97], [2.37, 8.63, 1.02], [1.45, 11.18, 1.12], [2.34, 0.9, 1.07], [6.0, 6.05, 0.97], [5.08, 8.65, 1.01], [4.18, 11.17, 1.1], [3.27, 13.79, 1.14], [2.34, 12.49, 3.31], [5.97, 2.21, 3.3], [5.07, 4.78, 3.26], [4.2, 7.34, 3.26], [3.28, 9.91, 3.29], [-0.39, 12.49, 3.29], [0.52, 2.21, 3.27], [-0.35, 4.77, 3.25], [6.01, 9.9, 3.28], [5.07, 12.48, 3.32], [3.24, 2.21, 3.29], [2.36, 4.78, 3.25], [1.47, 7.34, 3.27], [0.54, 9.9, 3.31], [1.42, 11.19, 5.5], [3.25, 13.76, 5.5], [4.18, 3.51, 5.49], [3.29, 6.07, 5.49], [2.36, 8.63, 5.49], [-1.3, 11.19, 5.49], [6.91, 3.5, 5.48], [6.01, 6.07, 5.51], [5.1, 8.64, 5.48], [4.16, 11.19, 5.5], [2.35, 0.92, 5.5], [1.47, 3.51, 5.5], [0.55, 6.05, 5.49], [-0.4, 8.64, 5.48], [0.46, 9.9, 7.75], [2.27, 12.45, 7.74], [3.28, 2.19, 7.7], [2.53, 4.86, 7.77], [1.37, 7.44, 7.69], [5.01, 12.44, 7.75], [5.96, 2.16, 7.69], [5.24, 4.79, 7.74], [4.24, 7.37, 7.77], [3.23, 9.91, 7.73], [1.38, -0.41, 7.71], [0.62, 2.24, 7.74], [-0.28, 4.82, 7.72], [-1.3, 7.33, 7.75], [-0.24, 8.45, 10.03], [1.29, 11.05, 10.01], [1.59, 0.74, 10.07], [2.82, 3.29, 10.07], [1.09, 5.82, 10.0], [4.17, 11.02, 10.02], [4.58, 0.79, 10.05], [4.31, 5.76, 10.07], [2.66, 8.55, 10.0], [-1.58, 11.06, 10.01], [5.84, 3.26, 10.07], [-0.12, 3.31, 10.07], [5.57, 8.44, 10.06], [4.17, 12.77, 11.29], [5.6, 10.17, 11.34], [3.05, -0.07, 11.29], [2.7, 10.18, 11.33], [4.12, 7.6, 11.33], [5.74, 5.04, 11.38], [-0.2, 10.19, 11.31], [1.23, 7.59, 11.31], [2.71, 5.08, 11.32], [4.34, 2.53, 11.32], [-0.24, 5.04, 11.38], [1.37, 2.52, 11.34], [0.07, -0.06, 11.3], [5.85, 1.65, 12.52], [-1.71, 9.34, 12.57], [2.9, 1.66, 12.55], [2.65, 11.9, 12.54], [4.16, 9.32, 12.61], [5.66, 6.78, 12.62], [1.52, -0.93, 12.52], [1.22, 9.33, 12.6], [2.72, 6.77, 12.59], [4.25, 4.22, 12.59], [-0.2, 6.77, 12.62], [1.33, 4.21, 12.61], [-0.07, 1.67, 12.57], [4.4, 0.77, 13.72], [4.11, 11.05, 13.78], [1.46, 0.77, 13.73], [1.18, 11.06, 13.76], [2.69, 8.48, 13.81], [4.21, 5.92, 13.8], [0.07, -1.8, 13.73], [-0.23, 8.48, 13.8], [1.27, 5.92, 13.81], [2.83, 3.35, 13.77], [5.62, 8.49, 13.82], [-0.12, 3.35, 13.8], [5.78, 3.34, 13.75], [4.33, 2.49, 14.98], [5.88, -0.1, 15.0], [1.39, 2.48, 14.99], [2.95, -0.09, 14.99], [2.65, 10.19, 15.05], [4.16, 7.62, 15.09], [0.01, -0.09, 14.98], [-0.28, 10.19, 15.02], [1.24, 7.62, 15.1], [2.76, 5.05, 15.03], [5.59, 10.2, 15.06], [-0.18, 5.05, 15.07], [5.71, 5.04, 15.01], [2.88, 1.64, 16.19], [4.42, -0.93, 16.22], [-0.06, 1.63, 16.21], [1.49, -0.93, 16.19], [1.2, 9.34, 16.3], [2.72, 6.77, 16.34], [5.82, 1.64, 16.18], [-1.74, 9.35, 16.25], [-0.21, 6.77, 16.34], [1.32, 4.2, 16.28], [4.12, 9.34, 16.33], [5.66, 6.77, 16.31], [4.27, 4.2, 16.24], [2.73, 6.62, 8.97]], "top_of_the_easiest_route_A": [[0.17, -1.53, 20.12], [2.06, 1.15, 20.24], [1.33, 3.85, 20.05], [0.17, 6.25, 20.3], [-0.51, 8.81, 20.2], [4.74, 1.13, 20.18], [4.04, 3.88, 20.07], [2.88, 6.5, 20.07], [2.16, 9.01, 20.38], [2.93, -1.48, 20.13], [-0.61, 1.15, 20.23], [5.77, 6.43, 20.09], [4.79, 8.9, 20.29], [3.94, 11.4, 20.16], [2.83, 3.33, 17.45], [4.36, 0.82, 17.39], [-0.11, 3.31, 17.48], [1.45, 0.79, 17.41], [2.94, -1.74, 17.41], [2.66, 8.5, 17.61], [5.78, 3.34, 17.44], [0.02, -1.74, 17.38], [-0.28, 8.52, 17.5], [1.27, 5.95, 17.57], [4.05, 11.1, 17.44], [5.62, 8.5, 17.55], [4.22, 5.9, 17.51], [1.36, 2.38, 18.62], [2.94, -0.0, 18.64], [5.66, 4.89, 18.73], [-0.02, -0.08, 18.58], [1.49, -2.5, 18.74], [1.12, 7.73, 18.94], [4.29, 2.44, 18.58], [5.9, 0.07, 18.74], [5.4, 10.4, 18.83], [-0.1, 4.89, 18.77], [2.53, 10.4, 18.79], [4.31, 7.5, 18.8], [2.76, 4.92, 18.72], [6.92, 3.44, 1.03], [1.48, 3.44, 1.0], [0.54, 6.06, 0.99], [-0.36, 8.6, 1.09], [-1.28, 11.19, 1.11], [4.19, 3.44, 1.02], [3.26, 6.06, 0.96], [2.38, 8.62, 1.01], [1.46, 11.17, 1.12], [2.35, 0.89, 1.07], [6.01, 6.04, 0.96], [5.09, 8.64, 1.0], [4.19, 11.16, 1.1], [3.28, 13.77, 1.14], [2.36, 12.47, 3.31], [5.99, 2.18, 3.28], [5.1, 4.75, 3.24], [4.22, 7.32, 3.24], [3.3, 9.89, 3.29], [-0.38, 12.46, 3.29], [0.53, 2.18, 3.26], [-0.34, 4.75, 3.23], [6.03, 9.88, 3.28], [5.1, 12.46, 3.32], [3.25, 2.18, 3.27], [2.38, 4.76, 3.23], [1.5, 7.32, 3.26], [0.56, 9.89, 3.31], [1.45, 11.18, 5.5], [3.26, 13.74, 5.49], [4.21, 3.47, 5.45], [3.35, 6.02, 5.44], [2.4, 8.61, 5.47], [-1.3, 11.18, 5.48], [6.92, 3.47, 5.47], [6.04, 6.04, 5.48], [5.14, 8.61, 5.5], [4.18, 11.17, 5.51], [2.36, 0.89, 5.49], [1.48, 3.47, 5.46], [0.58, 6.02, 5.45], [-0.35, 8.6, 5.5], [0.41, 9.94, 7.71], [2.26, 12.41, 7.75], [3.27, 2.17, 7.69], [2.5, 4.74, 7.7], [1.71, 7.2, 7.58], [5.01, 12.44, 7.75], [5.94, 2.15, 7.68], [5.2, 4.8, 7.71], [4.33, 7.34, 7.73], [3.33, 9.87, 7.76], [1.36, -0.39, 7.72], [0.6, 2.21, 7.72], [-0.22, 4.81, 7.71], [-1.24, 7.32, 7.76], [-0.39, 8.59, 10.18], [1.29, 11.11, 10.06], [1.58, 0.79, 10.08], [2.81, 3.29, 10.07], [1.25, 5.84, 10.07], [4.16, 11.03, 10.03], [4.57, 0.77, 10.03], [4.18, 5.86, 10.05], [2.71, 8.49, 10.08], [-1.62, 11.08, 10.0], [5.84, 3.31, 10.06], [-0.18, 3.33, 10.06], [5.56, 8.43, 10.04], [4.16, 12.8, 11.32], [5.56, 10.17, 11.38], [3.04, -0.05, 11.29], [2.69, 10.2, 11.34], [4.14, 7.6, 11.36], [5.67, 5.09, 11.33], [-0.24, 10.27, 11.38], [1.2, 7.6, 11.35], [2.73, 5.06, 11.34], [4.34, 2.54, 11.3], [-0.23, 5.07, 11.35], [1.33, 2.56, 11.32], [0.06, -0.04, 11.29], [5.84, 1.67, 12.53], [-1.74, 9.36, 12.64], [2.88, 1.68, 12.54], [2.62, 11.93, 12.55], [4.13, 9.33, 12.62], [5.64, 6.79, 12.62], [1.51, -0.91, 12.55], [1.21, 9.32, 12.6], [2.7, 6.78, 12.62], [4.25, 4.24, 12.58], [-0.21, 6.76, 12.64], [1.3, 4.24, 12.58], [-0.08, 1.68, 12.56], [4.39, 0.79, 13.72], [4.09, 11.05, 13.8], [1.45, 0.79, 13.73], [1.17, 11.06, 13.76], [2.68, 8.48, 13.82], [4.2, 5.93, 13.81], [0.05, -1.78, 13.76], [-0.25, 8.48, 13.81], [1.26, 5.93, 13.82], [2.81, 3.36, 13.76], [5.6, 8.49, 13.83], [-0.13, 3.37, 13.79], [5.77, 3.37, 13.74], [4.33, 2.5, 14.99], [5.87, -0.08, 15.02], [1.37, 2.48, 14.99], [2.94, -0.08, 14.99], [2.65, 10.2, 15.05], [4.16, 7.63, 15.1], [-0.0, -0.07, 14.98], [-0.29, 10.21, 15.03], [1.23, 7.63, 15.1], [2.76, 5.06, 15.03], [5.58, 10.2, 15.09], [-0.18, 5.05, 15.07], [5.7, 5.05, 15.01], [2.88, 1.64, 16.19], [4.41, -0.92, 16.22], [-0.07, 1.64, 16.21], [1.48, -0.92, 16.19], [1.2, 9.35, 16.3], [2.72, 6.77, 16.34], [5.82, 1.65, 16.18], [-1.74, 9.36, 16.25], [-0.21, 6.77, 16.34], [1.32, 4.21, 16.28], [4.12, 9.34, 16.34], [5.66, 6.77, 16.31], [4.26, 4.2, 16.24], [0.97, 8.4, 8.86]]}, "run_times": ["search for forms and paths on the learned potential PET-MAD, 18 runs (128 to 175 atoms): 2 to 2,183 s each on 8 vCPUs (AMD EPYC, Intel Xeon).", "search for forms and paths on the learned potential PET-MAD (175 atoms): 5,967 s on 16 vCPUs (Intel Xeon).", "force constants on the learned potential PET-MAD, from which DFT's optimiser starts, 14 runs (174 to 175 atoms): 59 to 241 s each on 8 vCPUs (AMD EPYC, Intel Xeon).", "r²SCAN relaxations of forms, paths and saddles in the DFT code, 19 runs (174 to 175 atoms): 18 to 232 s each on one H100.", "r²SCAN single point, with a search for lower electronic states, in the DFT code, 19 runs (128 to 175 atoms): 36 to 61 s each on one H100.", "PBEsol stresses of the perfect crystal, for its lattice, in the DFT code (1 atoms): 5 s on 16 vCPUs (AMD EPYC).", "PBEsol single point, with a search for lower electronic states, in the DFT code, 8 runs (128 to 175 atoms): 30 to 46 s each on one H100.", "RPBE stresses of the perfect crystal, for its lattice, in the DFT code (1 atoms): 4 s on 16 vCPUs (AMD EPYC).", "RPBE single point, with a search for lower electronic states, in the DFT code, 8 runs (128 to 175 atoms): 18 to 32 s each on one H100.", "r²SCAN single point, with a search for lower electronic states, in the DFT code (174 atoms): 44 s on one H200.", "PBEsol single point, with a search for lower electronic states, in the DFT code (174 atoms): 28 s on one H200.", "RPBE single point, with a search for lower electronic states, in the DFT code (174 atoms): 24 s on one H200.", "r²SCAN relaxations of forms, paths and saddles in the DFT code, 3 runs (128 to 129 atoms): 866 to 1,011 s each on 8 vCPUs (Intel Xeon).", "r²SCAN single point, with a search for lower electronic states, in the DFT code (128 atoms): 387 s on 16 vCPUs (AMD EPYC).", "PBEsol single point, with a search for lower electronic states, in the DFT code (128 atoms): 217 s on 16 vCPUs (AMD EPYC).", "RPBE single point, with a search for lower electronic states, in the DFT code (128 atoms): 160 s on 16 vCPUs (AMD EPYC)."]}